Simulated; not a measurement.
{"material": "I4/mmm Pt₂Si(101) on Cmcm Ta₃N₅(023)", "family": "metals on semiconductors and insulators", "design": {"substrate": "Ta3N5", "film": "Pt2Si", "fit": 1}, "method": "One abrupt interface between two stoichiometric slabs in vacuum, at 0 K, with the film strained to the substrate. Indices are on the axes of each space group's standard setting. Each crystal was relaxed beforehand in r²SCAN+rVV10 in VASP. The learned potential PET-MAD ranked its faces and endings, and with D3 chose the arrangement, and but for magnetic metals and some other magnets set the film's thinning and inner displacements and each slab's far face, which DFT holds as they are. r²SCAN+rVV10 in our DFT code (PAW, 480 eV, dipole correction) relaxed up to 6 Å on each side of the interface, and the same atoms of each slab alone, for up to three pairs of endings. The values are those of the pair with the highest work of separation less the cost of its two cuts, which is the potential's less what the bare slabs gain in DFT. Band edges are those of the unstrained bulk crystals in HSE06, plus any spin–orbit shift from r²SCAN in VASP, lined up by the atoms' potentials in each slab's middle, and followed to the interface along any field there.", "check_against_measurements": {"summary": "The barriers were compared with published measurements on 249 pairs, whatever face was measured and with a pair's two barriers related by its measured gap, and were 0.45 eV off for electrons and 0.53 for holes (root mean square), with the largest misses on wide gaps. Their differences between two substrates under one metal beat predicting none, though for electrons only narrowly without the gaps of over 5 eV, but those between two metals on one substrate didn't: they were 0.44 eV off against 0.38, though 70% of those measured at 0.2 eV or more had the right sign. The works were compared with those of 62 pairs, mostly from liquid drops on ceramics or glass and then raised by 28% (the median by which the solid metals' calculated surface energies exceed their liquids' measured surface tensions), and were 0.76 J/m² too high on average, most of all on nitrides, SiC and diamond, and their differences were worse than predicting none (1.04 against 0.54 J/m²). The dipole is unchecked. Where two metals' barriers were calculated to differ by 0.65 eV or more, the measured difference was typically a third of that, so a ranking of metals is the calculation's, and may not hold in real contacts. The 25 electron barriers that were calculated at 0.6 eV or less, with 1.5 eV or more for holes, were 0.5 eV too low on average. About a fifth of the library was added after this comparison: most of its magnets, ordered alloys and semimetals, every crystal of over 24 atoms, and those with Pr, Nd or a noble gas. Eleven electron barriers with those metals, seven of them Cr's, were then 0.77 eV off, or 0.43 without Cr on BN, which was 2.2 eV too low. Three more were stopped unfinished.", "properties": {"electron barrier": {"bar": "missed, with an error in a change of substrate of 0.63 eV, against a bar of 0.40 and 1.31 for predicting no change", "least_change_taken_as_resolved": "0.65 eV"}, "hole barrier": {"bar": "missed, with an error in a change of substrate of 0.80 eV, against a bar of 0.40 and 1.71 for predicting no change", "least_change_taken_as_resolved": "0.8 eV"}}, "failed": {"a barrier's change between two metals on one substrate": "an error of 0.44 eV, against a bar of 0.40 and 0.38 for predicting no change", "work of separation": "an error in a change of 1.04 J/m², against a bar of 0.45 and 0.54 for predicting no change"}}, "known_limit": "Against measurements of liquid metals on crystals with a gap, this method's works of separation did worse than predicting no change. They are those of ideal, clean faces, and can be many times the measured ones, above all on diamond, SiC and nitrides. Our DFT code often warns that a k-mesh, which is shifted off Γ, lacks the crystal's symmetry. For 107 bulk crystals with that warning, the HSE06 gaps were within 0.1 eV of VASP's. Its effect on the slabs is untested.", "warnings": ["Nothing tests how far the two crystals would react in time, or whether this interface could be grown. Other faces, endings or oxygen contents can give very different values."], "caution": "Some of these results are doubtful; see the notes after them.", "substrate": {"formula": "Ta3N5", "space_group": "Cmcm", "lattice_lengths_A": [3.874, 10.24, 10.272], "face": "(023)", "cells_in_the_ending": 1, "outer_planes_before_relaxing": "N, N₂ at 0.6 Å, Ta₂N₂ at 0.9 Å, Ta₂ at 1.3 Å (the cut goes through a plane of N₂, and leaves it partly filled, with N)", "on_the_relaxed_bare_face": "each element's outermost atom lies at a depth of 0.0 Å for N and 0.9 Å for Ta", "hse06_gap_eV": 2.24, "r2scan_rvv10_gap_without_spin_orbit_coupling_eV": 1.58, "spin_orbit_coupling_included": true, "bare_ionisation_energy_eV": 6.72, "bare_electron_affinity_eV": 4.48}, "film": {"formula": "Pt2Si", "space_group": "I4/mmm", "lattice_lengths_A": [3.938, 3.938, 5.954], "face": "(101)", "cells_in_the_ending": 1, "outer_planes_before_relaxing": "Pt, Si at 0.8 Å, Pt at 1.6 Å", "on_the_relaxed_bare_face": "each element's outermost atom lies at a depth of 0.0 Å for Pt and 0.5 Å for Si", "note": "The lattice lengths are the unstrained crystal's, and the bare levels the strained film's.", "bare_work_function_eV": 5.13}, "fit": "5 cells of Pt₂Si(101) on 1 of Ta₃N₅(023), with [010] along [100], in 71.6 Å² and 188 atoms; the film is strained by +3.5% and −1.6% in the plane and −0.6% along its normal", "values": {"electron_barrier_eV": 0.21, "hole_barrier_eV": 2.02, "work_of_separation_J_per_m2": 1.31, "shortest_distance_across_A": 1.8, "interface_dipole_eV": 0.44}, "standard_errors": {"electron_barrier_eV": 0.2, "hole_barrier_eV": 0.2, "interface_dipole_eV": 0.2}, "definitions": {"electron_barrier_eV": "The substrate's conduction edge less the Fermi level.", "hole_barrier_eV": "The Fermi level less the substrate's valence edge.", "work_of_separation_J_per_m2": "The energy to part the interface into two relaxed slabs, with the film still strained.", "shortest_distance_across_A": "The shortest distance between an atom of the substrate and one of the film.", "interface_dipole_eV": "How far joining raises the film's levels against the substrate's, from where a common vacuum level puts them.", "standard_errors": "Rough allowances for tied endings, a field in a slab, charge in r²SCAN's bands or a semimetal's gap on the k-mesh. They aren't statistical, and leave out the method's own error."}, "search": ["the learned potential PET-MAD, with D3's dispersion, relaxed 32 placings, and has a work of separation of 1.57 J/m² for this one", "Ta₃N₅ ends, before relaxing and in one cell of its face, in N, N₂ at 0.6 Å, Ta₂N₂ at 0.9 Å, Ta₂ at 1.3 Å (the cut goes through a plane of N₂, and leaves it partly filled, with N)", "Pt₂Si ends, before relaxing and in one cell of its face, in Pt, Si at 0.8 Å, Pt at 1.6 Å"], "other_endings": [], "bonding": "shortest distance across 1.80 Å (Si–N, the film's atom first); contacts within 1.17 times their covalent radii and 0.7 Å of both atoms' shortest: Si–N 2.8 per nm² at 1.80–1.83 Å, Pt–N 4.2 per nm² at 2.16–2.40 Å, Pt–Ta 4.2 per nm² at 2.67–3.04 Å, Si–Ta 1.4 per nm² at 3.18 Å", "structure": {"cell_A": [[3.874, 0.0, 0.0], [1.937, 18.479, 0.0], [0.0, 0.0, 48.0]], "symbols": "N N N N Ta N Ta Ta Ta Ta N Ta N N N N N N N N Ta N Ta Ta Ta Ta N Ta N N N N N N N N Ta N Ta Ta Ta Ta N Ta N N N N N N N N Ta N Ta Ta Ta Ta N Ta N N N N N N N N Ta N Ta Ta Ta Ta N Ta N N N N N N N N Ta N Ta Ta Ta Ta N Ta N N N N N N N N Ta N Ta Ta Ta Ta N Ta N N N N N N N N Ta N Ta Ta Ta Ta N Ta N N N N Pt Si Pt Pt Si Pt Pt Si Pt Pt Si Pt Pt Si Pt Pt Si Pt Pt Si Pt Pt Si Pt Pt Si Pt Pt Si Pt Pt Si Pt Pt Si Pt Pt Si Pt Pt Si Pt Pt Si Pt Pt Si Pt Pt Si Pt Pt Si Pt Pt Si Pt Pt Si Pt", "substrate_atoms": 128, "positions_from_the_learned_potential_A": [[1.94, 7.42, 6.65], [1.93, 10.81, 7.14], [3.87, 13.35, 7.15], [3.87, 4.98, 7.4], [3.87, 11.43, 7.55], [3.87, 17.24, 7.44], [1.93, 5.81, 7.65], [3.87, 15.05, 7.93], [1.94, 17.67, 8.06], [1.94, 8.79, 7.96], [1.93, 15.5, 8.26], [3.87, 3.26, 8.5], [3.87, 9.27, 8.39], [3.87, 1.18, 8.47], [1.94, 3.7, 8.8], [1.94, 6.91, 9.21], [3.87, 11.75, 9.48], [3.87, 14.88, 9.97], [1.94, 17.47, 10.03], [1.93, 9.4, 10.33], [1.94, 15.39, 10.38], [3.87, 3.14, 10.5], [3.87, 9.87, 10.42], [3.88, 0.86, 10.57], [1.94, 3.56, 10.93], [3.88, 12.82, 11.07], [1.94, 1.24, 11.04], [1.94, 7.46, 11.1], [1.94, 13.48, 11.22], [1.94, 5.39, 11.44], [3.87, 7.99, 11.54], [3.87, 11.14, 12.04], [1.94, 15.96, 12.32], [3.87, 0.64, 12.82], [1.94, 3.23, 12.93], [3.87, 13.62, 13.14], [1.94, 1.21, 13.19], [1.94, 7.35, 13.3], [1.94, 14.2, 13.35], [1.94, 5.1, 13.45], [3.87, 7.77, 13.75], [1.94, 17.16, 13.85], [3.87, 5.52, 13.9], [3.87, 11.67, 14.01], [3.87, 17.73, 14.06], [3.87, 9.65, 14.27], [1.94, 12.23, 14.39], [1.94, 15.4, 14.89], [1.94, 1.73, 15.16], [1.94, 4.9, 15.66], [3.87, 7.48, 15.77], [1.94, 17.88, 15.99], [3.87, 5.46, 16.04], [3.87, 11.61, 16.15], [3.87, 18.45, 16.2], [3.87, 9.36, 16.3], [1.94, 12.03, 16.6], [1.94, 2.93, 16.7], [1.94, 9.78, 16.74], [1.94, 15.92, 16.86], [3.87, 3.51, 16.91], [1.94, 13.9, 17.12], [3.87, 16.49, 17.23], [1.94, 1.17, 17.73], [3.87, 5.99, 18.01], [3.87, 9.15, 18.51], [1.94, 11.74, 18.62], [1.94, 3.66, 18.83], [1.94, 9.72, 18.88], [1.94, 15.87, 19.0], [3.87, 4.23, 19.05], [1.94, 13.62, 19.14], [3.87, 16.28, 19.44], [3.87, 7.19, 19.54], [3.87, 14.03, 19.59], [1.94, 1.7, 19.7], [1.94, 7.76, 19.76], [3.87, 18.16, 19.97], [3.87, 2.27, 20.08], [3.87, 5.43, 20.58], [1.94, 10.25, 20.85], [1.94, 13.41, 21.35], [3.87, 16.0, 21.47], [3.87, 7.91, 21.68], [3.87, 13.97, 21.73], [1.94, 1.64, 21.84], [1.94, 8.49, 21.89], [3.87, 17.87, 21.99], [3.87, 2.06, 22.29], [1.94, 11.45, 22.39], [1.94, 18.29, 22.44], [3.87, 5.96, 22.55], [3.87, 12.02, 22.6], [3.87, 3.94, 22.81], [1.94, 6.52, 22.93], [1.94, 9.69, 23.42], [3.88, 14.53, 23.69], [3.88, 17.69, 24.21], [3.88, 1.77, 24.31], [1.94, 12.16, 24.55], [1.94, 18.22, 24.59], [3.88, 5.89, 24.7], [3.88, 12.78, 24.69], [3.88, 3.63, 24.78], [1.94, 6.33, 25.14], [3.88, 15.76, 25.26], [1.94, 4.0, 25.24], [1.94, 10.23, 25.41], [1.94, 16.32, 25.5], [1.94, 8.15, 25.72], [3.88, 10.74, 25.78], [3.87, 13.97, 26.2], [3.88, 0.3, 26.59], [3.88, 3.44, 26.95], [1.94, 5.93, 27.19], [3.88, 16.48, 27.33], [1.94, 3.94, 27.24], [1.94, 10.06, 27.55], [1.95, 16.99, 27.68], [1.94, 7.86, 27.73], [3.87, 10.6, 27.93], [3.88, 1.62, 28.01], [3.88, 8.23, 28.22], [3.88, 14.31, 28.16], [1.94, 2.15, 28.2], [3.87, 12.41, 28.28], [1.94, 14.94, 28.42], [1.94, 18.33, 29.25], [1.94, 9.34, 41.35], [3.87, 8.06, 40.91], [3.87, 10.61, 39.95], [3.88, 8.18, 38.39], [3.88, 10.6, 37.55], [1.94, 9.31, 36.76], [3.88, 10.46, 35.12], [1.94, 9.15, 34.33], [3.88, 7.89, 33.51], [1.94, 9.16, 32.0], [3.88, 8.1, 30.02], [3.88, 10.41, 30.66], [3.87, 5.65, 41.35], [1.94, 4.37, 40.91], [1.94, 6.92, 39.95], [1.94, 4.49, 38.39], [1.94, 6.9, 37.55], [3.88, 5.62, 36.76], [1.94, 6.77, 35.12], [3.88, 5.49, 34.31], [1.94, 4.18, 33.45], [3.87, 5.54, 31.93], [1.94, 4.46, 30.9], [1.94, 6.91, 30.58], [1.94, 16.73, 41.35], [3.87, 15.45, 40.91], [3.87, 18.0, 39.95], [3.88, 15.58, 38.39], [3.88, 17.99, 37.55], [1.94, 16.71, 36.76], [3.88, 17.85, 35.12], [1.94, 16.6, 34.35], [3.87, 15.34, 33.55], [1.94, 16.58, 31.95], [3.88, 15.29, 31.14], [3.87, 17.55, 30.35], [1.94, 1.95, 41.35], [3.87, 0.67, 40.91], [3.87, 3.22, 39.95], [3.88, 0.79, 38.39], [3.88, 3.21, 37.55], [1.94, 1.92, 36.76], [3.88, 3.07, 35.12], [1.94, 1.81, 34.3], [3.88, 0.52, 33.51], [1.94, 1.65, 31.86], [3.88, 0.58, 30.93], [3.87, 3.08, 30.59], [3.87, 13.04, 41.35], [1.94, 11.76, 40.91], [1.94, 14.31, 39.95], [1.94, 11.88, 38.39], [1.94, 14.3, 37.55], [3.88, 13.01, 36.76], [1.94, 14.16, 35.12], [3.88, 12.86, 34.36], [1.94, 11.61, 33.5], [3.88, 12.92, 31.97], [1.94, 11.74, 31.01], [1.94, 14.08, 30.37]], "relaxed_positions_A": [[1.94, 7.42, 6.65], [1.93, 10.81, 7.14], [3.87, 13.35, 7.15], [3.87, 4.98, 7.4], [3.87, 11.43, 7.55], [3.87, 17.24, 7.44], [1.93, 5.81, 7.65], [3.87, 15.05, 7.93], [1.94, 17.67, 8.06], [1.94, 8.79, 7.96], [1.93, 15.5, 8.26], [3.87, 3.26, 8.5], [3.87, 9.27, 8.39], [3.87, 1.18, 8.47], [1.94, 3.7, 8.8], [1.94, 6.91, 9.21], [3.87, 11.75, 9.48], [3.87, 14.88, 9.97], [1.94, 17.47, 10.03], [1.93, 9.4, 10.33], [1.94, 15.39, 10.38], [3.87, 3.14, 10.5], [3.87, 9.87, 10.42], [3.88, 0.86, 10.57], [1.94, 3.56, 10.93], [3.88, 12.82, 11.07], [1.94, 1.24, 11.04], [1.94, 7.46, 11.1], [1.94, 13.48, 11.22], [1.94, 5.39, 11.44], [3.87, 7.99, 11.54], [3.87, 11.14, 12.04], [1.94, 15.96, 12.32], [3.87, 0.64, 12.82], [1.94, 3.23, 12.93], [3.87, 13.62, 13.14], [1.94, 1.21, 13.19], [1.94, 7.35, 13.3], [1.94, 14.2, 13.35], [1.94, 5.1, 13.45], [3.87, 7.77, 13.75], [1.94, 17.16, 13.85], [3.87, 5.52, 13.9], [3.87, 11.67, 14.01], [3.87, 17.73, 14.06], [3.87, 9.65, 14.27], [1.94, 12.23, 14.39], [1.94, 15.4, 14.89], [1.94, 1.73, 15.16], [1.94, 4.9, 15.66], [3.87, 7.48, 15.77], [1.94, 17.88, 15.99], [3.87, 5.46, 16.04], [3.87, 11.61, 16.15], [3.87, 18.45, 16.2], [3.87, 9.36, 16.3], [1.94, 12.03, 16.6], [1.94, 2.93, 16.7], [1.94, 9.78, 16.74], [1.94, 15.92, 16.86], [3.87, 3.51, 16.91], [1.94, 13.9, 17.12], [3.87, 16.49, 17.23], [1.94, 1.17, 17.73], [3.87, 5.99, 18.01], [3.87, 9.15, 18.51], [1.94, 11.74, 18.62], [1.94, 3.66, 18.83], [1.94, 9.72, 18.88], [1.94, 15.87, 19.0], [3.87, 4.23, 19.05], [1.94, 13.62, 19.14], [3.87, 16.28, 19.44], [3.87, 7.19, 19.54], [3.87, 14.03, 19.59], [1.94, 1.7, 19.7], [1.94, 7.76, 19.76], [3.87, 18.16, 19.97], [3.87, 2.27, 20.08], [3.87, 5.43, 20.58], [1.94, 10.25, 20.85], [1.94, 13.41, 21.35], [3.87, 16.0, 21.47], [3.87, 7.91, 21.68], [3.87, 13.97, 21.73], [1.94, 1.64, 21.84], [1.94, 8.49, 21.89], [3.87, 17.87, 21.99], [3.87, 2.06, 22.29], [1.94, 11.45, 22.39], [1.94, 18.29, 22.44], [3.87, 5.96, 22.55], [3.87, 12.02, 22.6], [3.87, 3.94, 22.81], [1.94, 6.52, 22.93], [1.94, 9.69, 23.42], [3.87, 14.51, 23.68], [3.87, 17.7, 24.2], [3.87, 1.78, 24.31], [1.94, 12.16, 24.54], [1.94, 18.23, 24.6], [3.87, 5.91, 24.7], [3.87, 12.77, 24.7], [3.87, 3.64, 24.79], [1.94, 6.32, 25.15], [3.87, 15.77, 25.23], [1.94, 4.04, 25.25], [1.94, 10.23, 25.43], [1.94, 16.32, 25.46], [1.94, 8.16, 25.72], [3.87, 10.76, 25.8], [3.87, 13.99, 26.2], [3.87, 0.3, 26.57], [3.87, 3.48, 26.93], [1.94, 5.96, 27.2], [3.87, 16.51, 27.28], [1.94, 3.98, 27.27], [1.94, 10.07, 27.58], [1.94, 17.01, 27.66], [1.94, 7.9, 27.72], [3.87, 10.65, 28.02], [3.87, 1.63, 27.97], [3.87, 8.18, 28.27], [3.87, 14.37, 28.14], [1.94, 2.15, 28.16], [3.87, 12.45, 28.29], [1.94, 15.0, 28.41], [1.94, 18.35, 29.22], [1.94, 9.32, 41.35], [3.88, 8.04, 40.92], [3.88, 10.59, 39.95], [3.88, 8.16, 38.39], [3.88, 10.58, 37.55], [1.94, 9.29, 36.76], [3.88, 10.44, 35.12], [1.94, 9.13, 34.33], [3.88, 7.88, 33.51], [1.94, 9.14, 32.0], [3.87, 8.11, 30.07], [3.88, 10.42, 30.68], [3.87, 5.62, 41.35], [1.94, 4.34, 40.92], [1.94, 6.89, 39.95], [1.94, 4.46, 38.39], [1.94, 6.88, 37.55], [3.88, 5.59, 36.76], [1.94, 6.74, 35.12], [3.88, 5.48, 34.3], [1.94, 4.18, 33.47], [3.87, 5.49, 31.91], [1.94, 4.37, 30.96], [1.94, 6.88, 30.59], [1.94, 16.71, 41.35], [3.88, 15.43, 40.92], [3.88, 17.98, 39.95], [3.88, 15.55, 38.39], [3.88, 17.97, 37.55], [1.94, 16.68, 36.76], [3.88, 17.83, 35.12], [1.94, 16.58, 34.37], [3.88, 15.32, 33.58], [1.94, 16.58, 31.98], [3.88, 15.29, 31.18], [3.88, 17.55, 30.4], [1.94, 1.93, 41.35], [3.88, 0.65, 40.92], [3.88, 3.2, 39.95], [3.88, 0.77, 38.39], [3.88, 3.18, 37.55], [1.94, 1.9, 36.76], [3.88, 3.04, 35.12], [1.94, 1.78, 34.31], [3.88, 0.52, 33.5], [1.94, 1.68, 31.84], [3.88, 0.62, 30.88], [3.88, 3.08, 30.51], [3.87, 13.01, 41.35], [1.94, 11.73, 40.92], [1.94, 14.28, 39.95], [1.94, 11.86, 38.39], [1.94, 14.27, 37.55], [3.88, 12.98, 36.76], [1.94, 14.13, 35.12], [3.88, 12.83, 34.36], [1.94, 11.59, 33.49], [3.88, 12.93, 31.96], [1.94, 11.73, 31.02], [1.94, 14.08, 30.37]], "largest_force_eV_per_A": 0.079}, "notes_on_the_results": {"warnings": ["Ta₃N₅'s bare levels, and so the dipole, are those of its partly filled plane, and may be far from a real surface's. So may the line-up, where the crystals hardly bond.", "The Fermi level has reached r²SCAN's own conduction band, whose carriers hold it back, so the barriers are less sure. The edges are read just behind the relaxed atoms."]}, "run_times": ["structure search with the learned potential PET-MAD and D3 (188 atoms): 314 s on 16 vCPUs (Intel Xeon).", "r²SCAN+rVV10 potentials and edges of a bulk crystal in our DFT code (16 atoms): 6 s on 16 vCPUs (AMD EPYC).", "HSE06 band edges of a bulk crystal in our DFT code (16 atoms): 13 s on 16 vCPUs (AMD EPYC).", "r²SCAN+rVV10 relaxation of a slab in our DFT code, 3 runs (60 to 188 atoms): 64 to 1,920 s each on 16 vCPUs (AMD EPYC, Intel Xeon).", "r²SCAN+rVV10 single point of a slab in our DFT code, 3 runs (60 to 188 atoms): 128 to 530 s each on 16 vCPUs (Intel Xeon)."]}